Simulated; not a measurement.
{"material": "Pnma SrHfO₃(010) on P4mm PbTiO₃(100)", "family": "junctions of semiconductors and insulators", "design": {"substrate": "PbTiO3", "film": "SrHfO3", "fit": 1}, "method": "One abrupt interface between two stoichiometric slabs in vacuum, at 0 K, with the film strained to the substrate. Indices are on the axes of each space group's standard setting. Each crystal was relaxed beforehand in r²SCAN+rVV10 in VASP. The learned potential PET-MAD ranked its faces and endings, and with D3 chose the arrangement, and but for magnetic metals and some other magnets set the film's thinning and inner displacements and each slab's far face, which DFT holds as they are. r²SCAN+rVV10 in our DFT code (PAW, 480 eV, dipole correction) relaxed up to 6 Å on each side of the interface, and the same atoms of each slab alone, for up to three pairs of endings. The values are those of the pair with the highest work of separation less the cost of its two cuts, which is the potential's less what the bare slabs gain in DFT. Band edges are those of the unstrained bulk crystals in HSE06, plus any spin–orbit shift from r²SCAN in VASP, lined up by the atoms' potentials in each slab's middle, and followed to the interface along any field there.", "check_against_measurements": {"summary": "The valence offsets were compared with published measurements on 103 pairs, whatever face was measured, and the conduction offsets on 40, many of them derived from measured gaps. They were 0.91 and 0.93 eV off (root mean square). Half of the valence offsets were within 0.38 eV, but 19 missed by over 1 eV, and the worst by 3.9 eV. Sorted afterwards, those with a face that is said to be made neutral by a partly filled plane, or with a warning of a field, did no better than predicting no change, and those with a gap of over 6 eV were about 1.2 eV off. The work and the dipole are unchecked. About a fifth of the library was added after this comparison: most of its magnets, ordered alloys and semimetals, every crystal of over 24 atoms, and those with Pr, Nd or a noble gas.", "properties": {"valence offset": {"bar": "missed, with a mean error in a change of 0.92 eV, against a bar of 0.35 and 1.76 for predicting no change", "least_change_taken_as_resolved": "0.95 eV"}, "conduction offset": {"bar": "missed, with a mean error in a change of 0.70 eV, against a bar of 0.35 and 1.42 for predicting no change", "least_change_taken_as_resolved": "0.95 eV"}}}, "warnings": ["Nothing tests how far the two crystals would react in time, or whether this interface could be grown. Other faces, endings or oxygen contents can give very different values."], "substrate": {"formula": "PbTiO3", "space_group": "P4mm", "lattice_lengths_A": [3.895, 3.895, 4.133], "face": "(100)", "cells_in_the_ending": 1, "outer_planes_before_relaxing": "TiO₂, PbO at 1.9 Å", "on_the_relaxed_bare_face": "each element's outermost atom lies at a depth of 0.0 Å for O, 0.2 Å for Ti and 1.8 Å for Pb", "hse06_gap_eV": 2.86, "r2scan_rvv10_gap_without_spin_orbit_coupling_eV": 2.0, "spin_orbit_coupling_included": true, "bare_ionisation_energy_eV": 6.13, "bare_electron_affinity_eV": 3.27}, "film": {"formula": "SrHfO3", "space_group": "Pnma", "lattice_lengths_A": [5.779, 8.146, 5.761], "face": "(010)", "cells_in_the_ending": 1, "outer_planes_before_relaxing": "Sr₂O₂, Hf₂O₂ at 1.9 Å, O₂ at 2.3 Å", "on_the_relaxed_bare_face": "each element's outermost atom lies at a depth of 0.0 Å for O, 0.1 Å for Sr and 2.0 Å for Hf", "note": "The lattice lengths are the unstrained crystal's, and the bare levels the strained film's.", "hse06_gap_eV": 5.74, "r2scan_rvv10_gap_without_spin_orbit_coupling_eV": 4.77, "spin_orbit_coupling_included": true, "bare_ionisation_energy_eV": 5.03, "bare_electron_affinity_eV": -0.71}, "fit": "1 cell of SrHfO₃(010) on 2 of PbTiO₃(100), with [001] along [011], in 32.2 Å² and 100 atoms; the film is strained by +1.3% and −4.5% in the plane and +1.0% along its normal", "values": {"valence_offset_eV": -1.22, "conduction_offset_eV": 1.66, "work_of_separation_J_per_m2": 3.05, "shortest_distance_across_A": 1.92, "interface_dipole_eV": -2.32, "alignment": "straddling (type I), with the lower conduction edge in PbTiO₃ and the higher valence edge in PbTiO₃"}, "standard_errors": {}, "definitions": {"valence_offset_eV": "The film's valence edge less the substrate's.", "conduction_offset_eV": "The film's conduction edge less the substrate's.", "work_of_separation_J_per_m2": "The energy to part the interface into two relaxed slabs, with the film still strained.", "shortest_distance_across_A": "The shortest distance between an atom of the substrate and one of the film.", "interface_dipole_eV": "How far joining raises the film's levels against the substrate's, from where a common vacuum level puts them."}, "search": ["the learned potential PET-MAD, with D3's dispersion, relaxed 64 placings of 4 pairs of endings, and has a work of separation of 3.10 J/m² for this one", "PbTiO₃ ends, before relaxing and in one cell of its face, in TiO₂, PbO at 1.9 Å", "SrHfO₃ ends, before relaxing and in one cell of its face, in Sr₂O₂, Hf₂O₂ at 1.9 Å, O₂ at 2.3 Å"], "other_endings": ["in the same DFT with SrHfO₃ ending in Hf₂O₂, O₂ at 0.6 Å, Sr₂O₂ at 2.3 Å, which ranks 0.80 J/m² behind: valence offset −1.13 eV, conduction offset +1.75 eV, dipole −0.09 eV and work of separation 2.24 J/m², with a bare ionisation energy of 7.17 eV for SrHfO₃ and O–Ti nearest across (its joined cell's furthest atom, of O, moved 0.88 Å)", "in the same DFT with PbTiO₃ ending in PbO, TiO₂ at 1.9 Å and SrHfO₃ ending in Hf₂O₂, O₂ at 0.6 Å, Sr₂O₂ at 2.3 Å, which ranks 1.08 J/m² behind: valence offset −0.99 eV, conduction offset +1.89 eV, dipole +1.00 eV and work of separation 1.97 J/m², with a bare ionisation energy of 5.18 eV for PbTiO₃, a bare ionisation energy of 7.17 eV for SrHfO₃ and Hf–O nearest across (its joined cell's furthest atom, of O, moved 0.28 Å)"], "bonding": "shortest distance across 1.92 Å (O–Ti, the film's atom first); contacts within 1.17 times their covalent radii and 0.7 Å of both atoms' shortest: O–Ti 6.2 per nm² at 1.92 Å, Sr–O 24.8 per nm² at 2.58–3.02 Å", "structure": {"cell_A": [[3.895, 4.133, 0.0], [-3.895, 4.133, 0.0], [0.0, 0.0, 51.84]], "symbols": "Pb O Ti O O Pb O Ti O O Pb O Ti O O Pb O Ti O O Pb O Ti O O Pb O Ti O O Pb O Ti O O Pb O Ti O O Pb O Ti O O Pb O Ti O O O O Hf Hf O O Sr Sr O O O O Hf Hf O O Sr Sr O O O O Hf Hf O O Sr Sr O O O O Hf Hf O O Sr Sr O O O O Hf Hf O O Sr Sr O O", "substrate_atoms": 50, "positions_from_the_learned_potential_A": [[0.01, 8.09, 6.69], [1.95, 2.58, 6.68], [1.95, 2.21, 8.53], [-1.95, 4.57, 8.54], [-0.0, 2.58, 8.56], [0.01, 8.25, 10.56], [1.94, 2.56, 10.53], [1.95, 2.23, 12.47], [-1.95, 4.58, 12.47], [0.0, 2.54, 12.47], [-0.0, 0.02, 14.42], [1.95, 2.54, 14.42], [1.95, 2.23, 16.36], [-1.95, 4.58, 16.36], [0.0, 2.54, 16.36], [-0.0, 0.02, 18.31], [1.95, 2.54, 18.31], [1.94, 2.22, 20.25], [-1.95, 4.58, 20.25], [0.0, 2.56, 20.23], [0.01, 8.25, 22.19], [1.88, 2.54, 22.2], [1.97, 2.25, 24.16], [-1.92, 4.59, 24.27], [-0.0, 2.48, 24.28], [0.01, 3.96, 6.69], [-1.95, 2.58, 6.68], [-1.94, 2.21, 8.53], [1.94, 4.57, 8.54], [-0.0, 6.71, 8.56], [0.01, 4.12, 10.56], [-1.95, 2.56, 10.53], [-1.95, 2.23, 12.47], [1.95, 4.58, 12.47], [-0.0, 6.68, 12.47], [-0.0, 4.15, 14.42], [-1.95, 2.54, 14.42], [-1.95, 2.23, 16.36], [1.95, 4.58, 16.36], [-0.0, 6.68, 16.36], [-0.0, 4.15, 18.31], [-1.95, 2.54, 18.31], [-1.94, 2.23, 20.25], [1.95, 4.59, 20.27], [-0.0, 6.68, 20.29], [0.02, 4.12, 22.18], [-1.89, 2.58, 22.19], [-1.94, 2.23, 24.15], [1.95, 4.57, 24.16], [0.0, 6.64, 24.02], [1.94, 4.47, 44.35], [0.02, 6.59, 45.16], [2.05, 2.4, 44.46], [-2.02, 2.38, 44.46], [-1.89, 4.47, 44.24], [0.02, 2.37, 44.41], [0.02, 4.36, 42.56], [0.03, 0.37, 42.64], [2.35, 2.5, 42.5], [1.53, 6.47, 42.5], [-0.0, 2.13, 40.92], [-1.64, 4.48, 40.58], [-1.96, 2.44, 40.44], [1.95, 2.4, 40.45], [-0.0, 6.86, 40.08], [1.66, 4.48, 40.24], [-0.08, 4.61, 38.4], [-0.12, 0.42, 38.4], [1.69, 2.14, 38.4], [-1.58, 2.57, 38.4], [1.66, 4.48, 36.56], [0.0, 6.86, 36.71], [1.95, 2.41, 36.34], [-1.95, 2.41, 36.34], [-1.66, 4.48, 36.12], [0.0, 2.08, 35.97], [0.08, 4.35, 34.28], [0.12, 0.27, 34.29], [2.21, 2.68, 34.28], [1.58, 6.38, 34.29], [0.0, 2.08, 32.6], [-1.66, 4.48, 32.45], [-1.95, 2.41, 32.23], [1.95, 2.41, 32.23], [-0.0, 6.86, 31.86], [1.66, 4.48, 32.01], [-0.08, 4.6, 30.16], [-0.11, 0.42, 30.15], [1.68, 2.16, 30.18], [-1.59, 2.54, 30.18], [1.58, 4.46, 28.27], [-0.0, 6.9, 28.42], [1.92, 2.39, 28.13], [-1.93, 2.42, 28.12], [-1.56, 4.46, 27.99], [-0.01, 1.91, 27.83], [0.04, 4.38, 26.02], [0.03, 0.23, 25.98], [2.12, 2.57, 26.06], [-2.17, 2.38, 26.06]], "relaxed_positions_A": [[0.01, 8.09, 6.69], [1.95, 2.58, 6.68], [1.95, 2.21, 8.53], [-1.95, 4.57, 8.54], [-0.0, 2.58, 8.56], [0.01, 8.25, 10.56], [1.94, 2.56, 10.53], [1.95, 2.23, 12.47], [-1.95, 4.58, 12.47], [0.0, 2.54, 12.47], [0.0, 0.02, 14.42], [1.95, 2.54, 14.42], [1.95, 2.23, 16.36], [-1.95, 4.58, 16.36], [0.0, 2.54, 16.36], [0.0, 0.02, 18.31], [1.95, 2.54, 18.31], [1.94, 2.22, 20.26], [-1.95, 4.58, 20.24], [0.0, 2.56, 20.22], [0.01, 8.25, 22.19], [1.88, 2.54, 22.2], [1.97, 2.25, 24.17], [-1.93, 4.58, 24.27], [-0.0, 2.48, 24.28], [0.01, 3.96, 6.69], [-1.95, 2.58, 6.68], [-1.94, 2.21, 8.53], [1.94, 4.57, 8.54], [-0.0, 6.71, 8.56], [0.01, 4.12, 10.56], [-1.95, 2.56, 10.53], [-1.95, 2.23, 12.47], [1.95, 4.58, 12.47], [0.0, 6.68, 12.47], [0.0, 4.15, 14.42], [-1.95, 2.54, 14.42], [-1.95, 2.23, 16.36], [1.95, 4.58, 16.36], [0.0, 6.68, 16.36], [0.0, 4.15, 18.31], [-1.95, 2.54, 18.31], [-1.94, 2.23, 20.26], [1.95, 4.59, 20.27], [-0.0, 6.68, 20.28], [0.02, 4.13, 22.18], [-1.89, 2.57, 22.2], [-1.94, 2.23, 24.16], [1.95, 4.57, 24.16], [0.0, 6.64, 24.02], [1.94, 4.46, 44.36], [0.02, 6.58, 45.17], [2.05, 2.39, 44.47], [-2.02, 2.37, 44.47], [-1.89, 4.46, 44.25], [0.02, 2.37, 44.42], [0.02, 4.35, 42.58], [0.03, 0.36, 42.66], [2.35, 2.5, 42.51], [1.53, 6.47, 42.51], [-0.0, 2.12, 40.93], [-1.64, 4.47, 40.6], [-1.96, 2.43, 40.46], [1.94, 2.4, 40.46], [-0.0, 6.86, 40.1], [1.66, 4.47, 40.25], [-0.08, 4.6, 38.41], [-0.12, 0.42, 38.41], [1.69, 2.13, 38.41], [-1.58, 2.57, 38.41], [1.66, 4.47, 36.58], [-0.0, 6.86, 36.73], [1.95, 2.41, 36.36], [-1.95, 2.41, 36.36], [-1.66, 4.47, 36.14], [0.0, 2.08, 35.99], [0.08, 4.35, 34.3], [0.12, 0.26, 34.3], [2.21, 2.68, 34.3], [1.58, 6.38, 34.3], [-0.0, 2.08, 32.61], [-1.66, 4.47, 32.46], [-1.95, 2.41, 32.24], [1.95, 2.41, 32.24], [-0.0, 6.86, 31.87], [1.66, 4.47, 32.02], [-0.08, 4.6, 30.18], [-0.11, 0.41, 30.16], [1.68, 2.17, 30.19], [-1.59, 2.53, 30.18], [1.58, 4.46, 28.27], [-0.01, 6.9, 28.42], [1.92, 2.39, 28.14], [-1.93, 2.42, 28.14], [-1.56, 4.46, 27.99], [-0.01, 1.92, 27.83], [0.05, 4.38, 26.03], [0.03, 0.22, 26.0], [2.12, 2.56, 26.06], [-2.17, 2.37, 26.06]], "largest_force_eV_per_A": 0.021}, "run_times": ["structure search with the learned potential PET-MAD and D3 (100 atoms): 280 s on 16 vCPUs (AMD EPYC).", "r²SCAN+rVV10 potentials and edges of a bulk crystal in our DFT code, 2 runs (5 to 20 atoms): 4 to 13 s each on 16 vCPUs (AMD EPYC).", "HSE06 band edges of a bulk crystal in our DFT code (5 atoms): 10 s on 16 vCPUs (AMD EPYC).", "HSE06 band edges of a bulk crystal in our DFT code (20 atoms): 32 s on 60 vCPUs (AMD EPYC).", "r²SCAN+rVV10 relaxation of a slab in our DFT code, 7 runs (50 to 100 atoms): 34 to 259 s each on 16 vCPUs (AMD EPYC).", "r²SCAN+rVV10 single point of a slab in our DFT code, 7 runs (50 to 100 atoms): 16 to 208 s each on 16 vCPUs (AMD EPYC, Intel Xeon)."]}